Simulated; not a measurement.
{"formula": "SrTiSi3O9", "space_group": "P-6c2", "property": "surface energy and band edges", "of": {"face": "(1 0 -1 1)", "terminations": ["O, with O at 0.20 Å and Si2O3 at 0.41 Å beneath it as cut", "SrO3, with O at 0.30 Å beneath it as cut"]}, "method": {"name": "r²SCAN on a slab", "program": "dft"}, "notes": ["The slab's two sides differ, so its energy and stress are their means, and any pair of numbers is in the order of the terminations.", "The slab is bare and stoichiometric. A learned potential (PET-OMat) chose its cut.", "The remaining notes are on the crystal's structure and ground state.", "In a wide-gap oxide of Ti, V, Nb, Ta, Mo or W, the gap in r²SCAN is typically 0 to 15% below the measured edge of absorption, by our tests."], "caution": "Some of these results are doubtful; see the notes after them.", "values": {"mean_surface_energy_J_per_m2": null, "ionisation_energy_eV": null, "electron_affinity_eV": null}, "structure": {"cell": {"a": 6.515, "c": 9.82}, "sites": [["Sr", "2a", 0, 0, 0], ["Ti", "2c", "1/3", "2/3", 0], ["Si", "6k", 0.4383, 0.0429, 0.25], ["O", "6k", 0.4104, 0.2791, 0.25], ["O", "12l", 0.0978, 0.4086, 0.1124]], "relaxed_in": "r²SCAN", "starting_structure": "a guess, made by putting other elements into a known structure and scaling its cell", "slab": {"atoms": 140, "thickness_A": 24.5, "surface_cell": {"a": 6.52, "b": 11.78, "gamma": 74.0}}}, "ground_state": {"method": "r²SCAN", "program": "dft", "energy_above_hull_meV_per_atom": 8, "magnetic_order": "none"}, "notes_on_the_results": {"notes": ["As cut, the slab has an electric field inside, from a polar cut or from charge that passes between its sides, and it wasn't relaxed. Another termination of this face needn't have one. Such a field tilts a slab's levels, and makes its energy depend on its thickness. So its figures are unreliable, and none is given as a value.", "The cut breaks 5.4 Sr–O (2.65 Å), 4.1 Si–O (1.61 to 1.64 Å) and 2.7 Ti–O (1.95 Å) bonds per nm², besides 4.1 Sr–O (3.41 Å) contacts, for the two new faces together."], "on_the_method": {"known_error": "None applies, since it gives no value."}}, "run_times": {"this_property": ["The learned potential PET-OMat, first guess at the structure, which DFT may not use (28 atoms): 9 s on 4 vCPUs (AMD EPYC).", "The learned potential PET-OMat, screening and relaxations of candidate slabs, 6 runs: from 2.3 min (at most 128 atoms, 1 face) to 12 min (at most 128 atoms, 9 faces) on 16 vCPUs (Intel Xeon), summing to 31 min.", "r²SCAN single point, 23 runs: from 8 s (56 atoms, 24 k-points) to 11 min (140 atoms, 36 k-points, cell with vacuum) on 16 vCPUs, summing to 68 min.", "r²SCAN single point, 5 runs (28 atoms): from 41 s (48 k-points) to 91 s (56 k-points) on 4 vCPUs (Intel Xeon), summing to 5.0 min.", "r²SCAN relaxation in a fixed cell, 6 runs (cell with vacuum): from 79 s (84 atoms, 6 k-points, 16 steps) to 8.2 min (140 atoms, 8 k-points, 8 steps) on 16 vCPUs, summing to 18 min.", "r²SCAN single point with band energies, 3 runs (bands at 14 k-points, cell with vacuum): from 7.5 min (140 atoms, 10 k-points) to 11 min (168 atoms, 6 k-points) on 16 vCPUs (Intel Xeon), summing to 27 min.", "r²SCAN single point with band energies, 2 runs (28 atoms, bands at 1 k-point): 20 s (18 k-points) and 25 s (48 k-points) on 4 vCPUs (Intel Xeon).", "HSE06 single point with band energies (28 atoms, 18 k-points, bands at 1 k-point): 15 s on 16 vCPUs (AMD EPYC).", "HSE06 single point, 3 runs (cell with vacuum): from 2.7 min (84 atoms, 6 k-points) to 11 min (112 atoms, 6 k-points) on 16 vCPUs, summing to 21 min.", "Together these used 44 vCPU-hours.", "These runs were for 6 cuts of its faces together."]}}